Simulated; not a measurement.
{"formula": "FrAg2AuS2", "space_group": "C2/m", "property": "band gap", "method": {"name": "HSE06, without phonons or spin–orbit coupling, but for the values that name the coupling", "program": "dft", "known_error": "In our tests on 80 compounds of Cu or Ag, HSE06 missed the measured gap by 0.35 eV on average, and was usually too narrow."}, "notes": ["The change that spin–orbit coupling makes to the gap is from HSE06 made self-consistent with it.", "Coordinates of k are in the reciprocal axes of the conventional cell.", "The remaining notes are on the crystal's structure and ground state.", "Nearly all the compounds of Fr from which the hull is built are copies of like elements' compounds, so a missing competing phase is likelier than usual."], "values": {"band_gap_eV": 2.57, "gap_type": "indirect", "valence_top_at": "zone-boundary point k = (0, 0, 0.5)", "conduction_bottom_at": "zone-boundary point k = (0.5, 0.5, 0)", "least_direct_gap_eV": 3.04, "least_direct_gap_at": "zone-boundary point k = (0, 0, 0.5)", "band_gap_with_spin_orbit_eV": 2.49, "least_direct_gap_with_spin_orbit_eV": 2.92}, "structure": {"cell": {"a": 10.621, "b": 5.927, "c": 5.552, "beta": 92.31}, "sites": [["Fr", "2a", 0, 0, 0], ["Ag", "4f", 0.25, 0.25, 0.5], ["Au", "2d", 0, 0.5, 0.5], ["S", "4i", 0.3349, 0, 0.211]], "relaxed_in": "r²SCAN+rVV10", "starting_structure": "a guess, made by putting other elements into another crystal's structure, with its cell estimated from like compounds, by learned potentials and a fit to DFT's volumes"}, "ground_state": {"method": "r²SCAN+rVV10", "program": "dft", "energy_above_hull_meV_per_atom": 5, "band_gap_eV": 1.96, "band_gap_with_spin_orbit_eV": 1.89, "magnetic_order": "none"}, "run_times": {"this_property": ["HSE06 single point with band energies, 2 runs (6 atoms): 5 s (24 k-points, bands at 2 k-points) and 17 s (50 k-points, bands at 6 k-points) on 16 vCPUs.", "HSE06+SOC single point with band energies (6 atoms, 24 k-points, bands at 2 k-points): 2.7 min on 32 vCPUs (Intel Xeon).", "Together these used 93 vCPU-minutes."]}}